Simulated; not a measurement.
{"material": "C2/m BaBiO₃(111) on P-4m2 InGaSb₂(112) [zincblende (110)]", "family": "junctions of semiconductors and insulators", "design": {"substrate": "InGaSb2", "film": "BaBiO3", "fit": 1}, "method": "One abrupt interface between two stoichiometric slabs in vacuum, at 0 K, with the film strained to the substrate. Indices are on the axes of each space group's standard setting. Each crystal was relaxed beforehand in r²SCAN+rVV10 in VASP. The learned potential PET-MAD ranked its faces and endings, and with D3 chose the arrangement, and but for magnetic metals and some other magnets set the film's thinning and inner displacements and each slab's far face, which DFT holds as they are. r²SCAN+rVV10 in our DFT code (PAW, 480 eV, dipole correction) relaxed up to 6 Å on each side of the interface, and the same atoms of each slab alone, for up to three pairs of endings. The values are those of the pair with the highest work of separation less the cost of its two cuts, which is the potential's less what the bare slabs gain in DFT. Band edges are those of the unstrained bulk crystals in HSE06, plus any spin–orbit shift from r²SCAN in VASP, lined up by the atoms' potentials in each slab's middle, and followed to the interface along any field there.", "check_against_measurements": {"summary": "The valence offsets were compared with published measurements on 103 pairs, whatever face was measured, and the conduction offsets on 40, many of them derived from measured gaps. They were 0.91 and 0.93 eV off (root mean square). Half of the valence offsets were within 0.38 eV, but 19 missed by over 1 eV, and the worst by 3.9 eV. Sorted afterwards, those with a face that is said to be made neutral by a partly filled plane, or with a warning of a field, did no better than predicting no change, and those with a gap of over 6 eV were about 1.2 eV off. The work and the dipole are unchecked. About a fifth of the library was added after this comparison: most of its magnets, ordered alloys and semimetals, every crystal of over 24 atoms, and those with Pr, Nd or a noble gas.", "properties": {"valence offset": {"bar": "missed, with a mean error in a change of 0.92 eV, against a bar of 0.35 and 1.76 for predicting no change", "least_change_taken_as_resolved": "0.95 eV"}, "conduction offset": {"bar": "missed, with a mean error in a change of 0.70 eV, against a bar of 0.35 and 1.42 for predicting no change", "least_change_taken_as_resolved": "0.95 eV"}}}, "known_limit": "Our DFT code often warns that a k-mesh, which is shifted off Γ, lacks the crystal's symmetry. For 107 bulk crystals with that warning, the HSE06 gaps were within 0.1 eV of VASP's. Its effect on the slabs is untested.", "warnings": ["Spin–orbit coupling may close or invert BaBiO₃'s gap, which these edges don't allow for, so they may be out by a few tenths of an eV.", "InGaSb₂ is a small ordered cell, which stands for a crystal whose mixed atoms are usually disordered. Its gap and band edges may differ from a random one's by a few tenths of an eV.", "Nothing tests how far the two crystals would react in time, or whether this interface could be grown. Other faces, endings or oxygen contents can give very different values."], "caution": "Some of these results are doubtful; see the notes after them.", "substrate": {"formula": "InGaSb2", "space_group": "P-4m2", "lattice_lengths_A": [4.445, 4.445, 6.388], "face": "(112)", "cells_in_the_ending": 1, "outer_planes_before_relaxing": "InGaSb₂, InGaSb₂ at 2.3 Å", "on_the_relaxed_bare_face": "each element's outermost atom lies at a depth of 0.0 Å for Sb, 0.8 Å for In and 0.9 Å for Ga", "hse06_gap_eV": 0.11, "r2scan_rvv10_gap_without_spin_orbit_coupling_eV": 0.06, "spin_orbit_coupling_included": true, "bare_ionisation_energy_eV": 4.49, "bare_electron_affinity_eV": 4.38}, "film": {"formula": "BaBiO3", "space_group": "C2/m", "lattice_lengths_A": [10.615, 6.133, 6.196], "face": "(111)", "cells_in_the_ending": 1, "outer_planes_before_relaxing": "O, O at 0.5 Å, Ba₂Bi₂O at 1.8 Å, O at 2.1 Å (the cut goes through a plane of O₂, and leaves it partly filled, with O)", "on_the_relaxed_bare_face": "each element's outermost atom lies at a depth of 0.0 Å for O, 1.1 Å for Ba and 1.2 Å for Bi", "note": "The lattice lengths are the unstrained crystal's, and the bare levels the strained film's.", "hse06_gap_eV": 0.59, "r2scan_rvv10_gap_without_spin_orbit_coupling_eV": 0.24, "spin_orbit_coupling_included": true, "bare_ionisation_energy_eV": 4.98, "bare_electron_affinity_eV": 4.39}, "fit": "1 cell of BaBiO₃(111) on 1 of InGaSb₂(112), with [1-10] along [1-10], in 56.3 Å² and 120 atoms; the film is strained by +2.9% and +2.4% in the plane and −2.4% along its normal", "values": {"valence_offset_eV": -1.01, "conduction_offset_eV": -0.54, "work_of_separation_J_per_m2": 1.47, "shortest_distance_across_A": 1.83, "interface_dipole_eV": -0.53, "alignment": "a broken gap (type III), with the lower conduction edge in BaBiO₃ and the higher valence edge in InGaSb₂"}, "standard_errors": {"work_of_separation_J_per_m2": 0.04, "valence_offset_eV": 0.2, "conduction_offset_eV": 0.2, "interface_dipole_eV": 0.21, "shortest_distance_across_A": 0.01}, "definitions": {"valence_offset_eV": "The film's valence edge less the substrate's.", "conduction_offset_eV": "The film's conduction edge less the substrate's.", "work_of_separation_J_per_m2": "The energy to part the interface into two relaxed slabs, with the film still strained.", "shortest_distance_across_A": "The shortest distance between an atom of the substrate and one of the film.", "interface_dipole_eV": "How far joining raises the film's levels against the substrate's, from where a common vacuum level puts them.", "standard_errors": "Rough allowances for tied endings, a field in a slab, charge in r²SCAN's bands or a semimetal's gap on the k-mesh. They aren't statistical, and leave out the method's own error."}, "search": ["the learned potential PET-MAD, with D3's dispersion, relaxed 64 placings of 2 pairs of endings, and has a work of separation of 1.55 J/m² for this one", "InGaSb₂ ends, before relaxing and in one cell of its face, in InGaSb₂, InGaSb₂ at 2.3 Å", "BaBiO₃ ends, before relaxing and in one cell of its face, in O, O at 0.5 Å, Ba₂Bi₂O at 1.8 Å, O at 2.1 Å (the cut goes through a plane of O₂, and leaves it partly filled, with O)", "InGaSb₂'s indices are on its ordered cell's axes, and its (112) is the (110) face of its parent zincblende"], "other_endings": ["in the same DFT with BaBiO₃ ending in O₂, Ba₂Bi₂O at 1.3 Å, O at 1.6 Å, O₂ at 2.7 Å, which ranks 0.00 J/m² behind: valence offset −1.02 eV, conduction offset −0.54 eV, dipole −0.43 eV and work of separation 1.39 J/m², with a bare ionisation energy of 5.08 eV for BaBiO₃ and O–Ga nearest across (its joined cell's furthest atom, of O, moved 1.25 Å; less sure, for charge in r²SCAN's own bands and a rearranged joined cell)", "another pair of endings ties with the first, in this ranking or in the potential's alone, so its values could have come first"], "bonding": "shortest distance across 1.83 Å (O–Ga, the film's atom first); contacts within 1.17 times their covalent radii and 0.7 Å of both atoms' shortest: O–Ga 1.8 per nm² at 1.83 Å, O–Sb 1.8 per nm² at 1.99 Å, O–In 1.8 per nm² at 2.09 Å, Ba–Sb 3.6 per nm² at 3.60–3.87 Å", "structure": {"cell_A": [[6.286, 0.0, 0.0], [0.0, 8.962, 0.0], [0.0, 0.0, 60.48]], "symbols": "Sb In Ga Sb Sb In Ga Sb Sb In Ga Sb Sb In Ga Sb Sb In Ga Sb Sb In Ga Sb Sb In Ga Sb Sb In Ga Sb Sb In Ga Sb Sb In Ga Sb O O O Ba Bi Bi Ba O O O O O O Ba Bi Bi Ba O O O O O O Ba Bi Bi Ba O O O O O O Ba Bi Bi Ba O O O O O O Ba Bi Bi Ba O O O O O O Ba Bi Bi Ba O O O O O O Ba Bi Bi Ba O O O O O O Ba Bi Bi Ba O O O", "substrate_atoms": 40, "positions_from_the_learned_potential_A": [[1.5, 8.56, 7.46], [2.68, 1.99, 8.3], [2.7, 6.4, 8.36], [1.28, 4.32, 7.61], [4.77, 6.37, 9.99], [0.08, 8.69, 9.93], [0.04, 4.2, 9.98], [4.76, 2.04, 10.14], [1.57, 4.15, 12.19], [3.14, 6.47, 12.27], [3.14, 1.99, 12.27], [1.57, 8.79, 12.35], [4.71, 1.94, 14.43], [0.0, 4.26, 14.51], [0.0, 8.74, 14.51], [4.71, 6.58, 14.59], [1.57, 8.7, 16.67], [3.14, 2.06, 16.75], [3.14, 6.54, 16.75], [1.57, 4.38, 16.83], [4.71, 6.5, 18.91], [0.0, 8.82, 18.99], [0.0, 4.34, 18.99], [4.71, 2.17, 19.07], [1.57, 4.29, 21.16], [3.14, 6.61, 21.23], [3.14, 2.13, 21.23], [1.57, 8.93, 21.31], [4.71, 2.08, 23.38], [0.01, 4.39, 23.47], [6.25, 8.88, 23.45], [4.71, 6.71, 23.56], [1.57, 8.85, 25.59], [3.25, 2.14, 25.77], [3.06, 6.69, 25.69], [1.63, 4.45, 25.73], [4.72, 6.63, 27.75], [0.14, 0.05, 27.98], [6.18, 4.41, 27.73], [4.66, 2.25, 28.13], [6.28, 2.26, 53.02], [2.9, 2.11, 52.76], [4.6, 4.33, 51.51], [1.57, 4.12, 51.93], [4.68, 2.17, 51.81], [4.72, 6.61, 51.76], [1.44, 0.24, 51.85], [4.95, 0.04, 51.48], [2.78, 6.71, 51.0], [0.52, 2.33, 50.4], [5.92, 6.56, 50.05], [3.64, 2.1, 49.88], [1.57, 0.01, 48.9], [4.94, 8.93, 48.78], [1.72, 6.66, 48.86], [1.75, 2.16, 48.76], [4.88, 4.36, 48.78], [1.94, 4.29, 48.66], [6.24, 2.21, 47.63], [3.66, 6.87, 47.52], [2.96, 1.91, 47.07], [0.37, 6.57, 46.97], [4.63, 4.49, 45.96], [1.76, 4.38, 45.81], [4.87, 2.13, 45.79], [4.87, 6.61, 45.79], [1.69, 8.85, 45.78], [5.11, 8.74, 45.62], [3.08, 6.66, 44.62], [0.49, 2.36, 44.52], [6.08, 6.36, 44.07], [3.49, 2.05, 43.97], [1.46, 8.94, 42.95], [4.88, 8.83, 42.81], [1.7, 6.58, 42.79], [1.7, 2.1, 42.79], [4.81, 4.33, 42.77], [1.94, 4.23, 42.62], [6.2, 2.15, 41.62], [3.61, 6.8, 41.52], [2.91, 1.84, 41.07], [0.32, 6.5, 40.96], [4.58, 4.43, 39.95], [1.72, 4.32, 39.81], [4.82, 2.07, 39.79], [4.82, 6.55, 39.79], [1.64, 8.78, 39.77], [5.06, 8.68, 39.62], [3.03, 6.6, 38.62], [0.45, 2.29, 38.51], [6.04, 6.29, 38.06], [3.44, 1.99, 37.96], [1.42, 8.87, 36.95], [4.84, 8.77, 36.8], [1.66, 6.52, 36.79], [1.66, 2.04, 36.79], [4.76, 4.27, 36.77], [1.9, 4.16, 36.62], [6.15, 2.09, 35.62], [3.57, 6.74, 35.51], [2.87, 1.78, 35.06], [0.28, 6.44, 34.96], [4.63, 4.42, 33.87], [1.55, 4.2, 33.89], [4.74, 1.93, 33.79], [4.81, 6.53, 33.82], [1.62, 8.7, 33.76], [5.13, 8.69, 33.79], [3.19, 6.85, 32.51], [0.18, 2.14, 32.18], [6.15, 6.4, 32.09], [3.14, 1.42, 31.97], [0.93, 8.96, 29.9], [4.74, 8.54, 30.96], [1.7, 6.15, 30.63], [1.65, 2.14, 30.64], [4.81, 4.28, 31.09], [2.26, 4.28, 31.44], [3.85, 6.37, 29.51], [0.56, 4.72, 29.4]], "relaxed_positions_A": [[1.5, 8.56, 7.46], [2.68, 1.99, 8.3], [2.7, 6.4, 8.36], [1.28, 4.32, 7.61], [4.77, 6.37, 9.99], [0.08, 8.69, 9.93], [0.04, 4.2, 9.98], [4.76, 2.04, 10.14], [1.57, 4.15, 12.19], [3.14, 6.47, 12.27], [3.14, 1.99, 12.27], [1.57, 8.79, 12.35], [4.71, 1.94, 14.43], [0.0, 4.26, 14.51], [0.0, 8.74, 14.51], [4.71, 6.58, 14.59], [1.57, 8.7, 16.67], [3.14, 2.06, 16.75], [3.14, 6.54, 16.75], [1.57, 4.38, 16.83], [4.71, 6.5, 18.91], [0.0, 8.82, 18.99], [0.0, 4.34, 18.99], [4.71, 2.17, 19.07], [1.57, 4.29, 21.16], [3.14, 6.61, 21.23], [3.14, 2.13, 21.23], [1.57, 8.93, 21.31], [4.71, 2.08, 23.38], [0.02, 4.38, 23.48], [6.25, 8.88, 23.45], [4.72, 6.7, 23.56], [1.55, 8.85, 25.6], [3.24, 2.13, 25.75], [3.06, 6.69, 25.67], [1.63, 4.44, 25.76], [4.71, 6.63, 27.75], [0.15, 0.05, 28.0], [6.18, 4.4, 27.74], [4.65, 2.24, 28.14], [6.28, 2.26, 53.02], [2.9, 2.12, 52.75], [4.6, 4.34, 51.51], [1.57, 4.12, 51.92], [4.68, 2.17, 51.81], [4.71, 6.61, 51.75], [1.44, 0.25, 51.84], [4.95, 0.05, 51.47], [2.78, 6.71, 50.99], [0.51, 2.33, 50.4], [5.92, 6.57, 50.04], [3.64, 2.11, 49.87], [1.56, 0.02, 48.9], [4.94, 8.94, 48.77], [1.71, 6.67, 48.85], [1.75, 2.17, 48.75], [4.88, 4.36, 48.77], [1.94, 4.29, 48.65], [6.24, 2.22, 47.62], [3.65, 6.87, 47.51], [2.96, 1.91, 47.06], [0.36, 6.57, 46.96], [4.62, 4.49, 45.95], [1.76, 4.39, 45.8], [4.86, 2.14, 45.78], [4.86, 6.62, 45.78], [1.68, 8.85, 45.77], [5.1, 8.74, 45.62], [3.07, 6.67, 44.61], [0.49, 2.36, 44.51], [6.08, 6.36, 44.06], [3.48, 2.06, 43.96], [1.46, 8.94, 42.95], [4.88, 8.83, 42.8], [1.7, 6.59, 42.78], [1.7, 2.11, 42.78], [4.8, 4.34, 42.76], [1.94, 4.23, 42.61], [6.19, 2.15, 41.61], [3.61, 6.81, 41.51], [2.91, 1.85, 41.06], [0.32, 6.51, 40.95], [4.58, 4.43, 39.94], [1.71, 4.32, 39.8], [4.82, 2.07, 39.78], [4.82, 6.55, 39.78], [1.64, 8.79, 39.76], [5.06, 8.68, 39.61], [3.03, 6.6, 38.61], [0.44, 2.3, 38.51], [6.03, 6.3, 38.05], [3.44, 1.99, 37.95], [1.41, 8.88, 36.94], [4.83, 8.77, 36.79], [1.65, 6.52, 36.78], [1.65, 2.04, 36.78], [4.76, 4.27, 36.76], [1.89, 4.17, 36.61], [6.15, 2.09, 35.61], [3.56, 6.75, 35.5], [2.87, 1.78, 35.05], [0.27, 6.44, 34.95], [4.62, 4.42, 33.89], [1.56, 4.22, 33.86], [4.73, 1.93, 33.75], [4.8, 6.53, 33.8], [1.61, 8.71, 33.71], [5.11, 8.72, 33.81], [3.17, 6.86, 32.49], [0.18, 2.14, 32.17], [6.15, 6.42, 32.09], [3.14, 1.42, 31.98], [0.95, 8.97, 29.94], [4.74, 8.54, 30.95], [1.72, 6.13, 30.59], [1.66, 2.13, 30.62], [4.83, 4.29, 31.09], [2.29, 4.29, 31.44], [3.83, 6.36, 29.51], [0.59, 4.66, 29.42]], "largest_force_eV_per_A": 0.039}, "notes_on_the_results": {"warnings": ["r²SCAN inverts InGaSb₂'s bands, at least with spin–orbit coupling, so its shifts are those of its p and s levels at Γ, which were told apart once beforehand. Its edges are less sure for that.", "The slab of BaBiO₃ carries a field, by which its levels are put 0.14 eV lower at the interface than in its middle. The values are less sure for that.", "BaBiO₃'s bare levels, and so the dipole, are those of its partly filled plane, and may be far from a real surface's. So may the line-up, where the crystals hardly bond.", "In r²SCAN's narrower gaps the two crystals' bands overlap, so charge that passes between them may make the offsets too small.", "The joined cell has rearranged, moving an atom of O in BaBiO₃ by 1.8 Å, and another search could end elsewhere.", "The crystals have begun to react or mix, and the values include that. These atoms have lost at least half of their shortest bonds to their own crystal, and are bonded to the other: 1 O of BaBiO₃ (from Bi to In)."]}, "run_times": ["structure search with the learned potential PET-MAD and D3 (120 atoms): 473 s on 16 vCPUs (AMD EPYC).", "r²SCAN+rVV10 potentials and edges of a bulk crystal in our DFT code, 2 runs (4 to 10 atoms): 4 to 6 s each on 16 vCPUs (AMD EPYC, Intel Xeon).", "HSE06 band edges of a bulk crystal in our DFT code, 2 runs (4 to 10 atoms): 6 to 16 s each on 16 vCPUs (AMD EPYC).", "r²SCAN+rVV10 relaxation of a slab in our DFT code, 5 runs (40 to 120 atoms): 36 to 274 s each on 16 vCPUs (AMD EPYC).", "r²SCAN+rVV10 single point of a slab in our DFT code, 5 runs (40 to 120 atoms): 29 to 192 s each on 16 vCPUs (AMD EPYC)."]}